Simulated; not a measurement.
{"formula": "Na3DyBr6", "space_group": "R3", "property": "effective masses", "method": {"name": "r²SCAN+rVV10 without spin–orbit coupling or phonons, as the bare bands' conductivity masses, averaged over each edge's carriers at 300 K", "program": "Our DFT code and BoltzTraP2 26.3.1"}, "notes": ["A carrier's mass is the harmonic mean over directions.", "The distance to the next band is the least at one k-point, among the states within 0.1 eV of the edge.", "Real 4f levels, which are left out, can lie within the gap, and then take the place of a band edge.", "Coordinates of k are in the reciprocal axes of the conventional cell.", "The remaining notes are on the crystal's structure and ground state.", "Dy is calculated as trivalent, with its 4f electrons held in the core, so their moment and levels are left out. Its PAW file is pslibrary's, regenerated with an added f projector that was set by agreement with VASP.", "The gap in r²SCAN+rVV10 is usually too narrow, but the 4f levels that are left out, above all Pr's and Tb's, can really lie inside a wide gap, and make the real one narrower still."], "caution": "Some of these results are doubtful; see the notes after them.", "structure": {"cell": {"a": 7.254, "c": 19.678}, "sites": [["Na", "3a", 0, 0, 0], ["Na", "3a", 0, 0, 0.1941], ["Na", "3a", 0, 0, 0.4932], ["Dy", "3a", 0, 0, 0.687], ["Br", "9b", -0.0032, 0.3585, 0.4296], ["Br", "9b", 0.0314, 0.6694, 0.2652]], "relaxed_in": "r²SCAN+rVV10", "starting_structure": "a guess, made by putting other elements into another crystal's structure, and relaxing or resizing it with learned potentials"}, "values": {"electron_mass_mₑ": 3.7, "electron_masses_by_direction_mₑ": {"in the ab plane": 2.7, "along c": 14}, "electron_density_of_states_mass_mₑ": 7.8, "effective_density_of_conduction_states_at_300_K_per_cm3": 5.5e+20, "conduction_bottom_at": "zone-boundary point k = (0, 0.5, 1)", "distance_to_the_next_conduction_band_eV": 0.02, "hole_mass_mₑ": 4.3, "hole_masses_by_direction_mₑ": {"in the ab plane": 6.2, "along c": 2.7}, "hole_density_of_states_mass_mₑ": 4.5, "effective_density_of_valence_states_at_300_K_per_cm3": 2.4e+20, "valence_top_at": "Γ", "distance_to_the_next_valence_band_eV": 0.0}, "ground_state": {"method": "r²SCAN+rVV10", "program": "our DFT code", "energy_above_hull_meV_per_atom": 6, "magnetic_order_without_4f_moments": "none"}, "notes_on_the_results": {"notes": ["The remaining notes are on the crystal's structure and ground state.", "Learned potentials relaxed some other structures of this formula and put them higher, and DFT didn't calculate them, so one may still be lower."], "on_the_method": {"known_error": "We have no test on bands as narrow as its electrons' and holes', whose masses depend strongly on the functional, and whose real carriers often hop as small polarons."}}, "run_times": {"this_property": ["Our DFT code, r²SCAN+rVV10 single point with band energies, 5 runs (10 atoms, 50 k-points): from 10 s (bands at 40 k-points) to 33 s (bands at 320 k-points) on 16 vCPUs (Intel Xeon), summing to 2.0 min.", "Our DFT code, r²SCAN+rVV10 single point with band energies (10 atoms, 50 k-points, bands at 20 k-points): 17 s on 4 vCPUs (Intel Xeon).", "BoltzTraP2, band interpolation and Boltzmann transport (10 atoms, 11 bands, 552 irreducible k-points): 25 s on 4 vCPUs (AMD EPYC).", "Together these used 36 vCPU-minutes."]}}